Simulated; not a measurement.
{"property": "local vibrational modes of a defect", "host": "wurtzite AlN", "formula": "AlN", "defect": "B on a site of Al paired with Mg on a site of Al", "symbol": "B_Al–Mg_Al", "charge": "+1", "space_group_of_the_host": "P6_3mc", "series": ["Local modes of B on a site of Al paired with another defect, in wurtzite AlN", "Local modes of B_Al–Mg_Al in wurtzite AlN, by charge", "Local modes of B_Al–Mg_Al(+1) across hosts"], "method": "Every value is calculated by DFT, and not measured, in the plane-wave PAW program VASP 6.6.1, and is in the meta-GGA r²SCAN unless it's under another method's name. The cell has 72 sites, on the lattice of r²SCAN in our DFT code, with one mean-value k-point, a cutoff of 500 eV and the PAW files Al, B_GW, Mg and N_GW_new. Its charge has a uniform background, and its forces no correction for that. Each run began with a rough one in PBEsol, from neutral atoms, whose mismatch in charge can set off a BRMIX warning there. The form and spin that it starts from were the lowest at this charge in HSE06, in a search of many sites, shapes and spins in our DFT code, on an earlier build, in which this charge is stable for some Fermi levels. That leaves out states whose carrier spreads into the host's bands. Such a search misses a lower form in about 4% of cases. r²SCAN relaxed that start, and moved the light atom (B#1) by ±0.02 Å along three axes. The other force constants began as the perfect supercell's in r²SCAN, with guessed springs for new bonds. Those that a local mode needs were then calculated, by further moves along it, until at least 95% of it lay along calculated moves. That analysis is by our own code. To compare methods, the screened hybrid HSE06 and the GGAs PBEsol and RPBE were each set to relax the defect in that cell, and to move it there along the highest of those modes, up to three (only the highest of a degenerate set), allowing for a small change in their shape. All keep that one lattice. Each method's own would change its values. There is no dispersion term, spin–orbit coupling, temperature or zero-point expansion of the lattice.", "lab_check": "For modes of heavier atoms, r²SCAN passed a check against 45 measured lines in semiconductors, with none in an oxide. It found no mode for one. Its harmonic values of the rest were 2.0% off on average and 9% at worst, and its changes between defects in one host were 8% off, with the right sign in 269 of the 270 that were over 3%. HSE06 was about 2% off, and PBEsol and RPBE 3 to 4% too low. Over both H and heavier atoms, 45 isotope shifts were 4.6% off. Most of the measured lines were read in abstracts, reviews and tables, and no mode in a gap of the host's bands was among them.", "known_error": "In 95 defects in oxides, nitrides and other crystals with wide gaps, a cell of about twice this size changed local modes by 0.5% on average and 2.6% at most, but for one that relaxed otherwise. A 2×2×2 k-mesh changed those of about 120 defects by 0.2% on average and 3% at most. Harder PAW files at 950 eV changed 115 defects' modes by 0.5% on average and 7% at most. Moving every atom changed three defects' by at most 0.2%. A mode near a band's edge can count as local in one cell and not in another, and one can be missed if it's weakly localised, above all in a gap, or if it lies mostly on a displaced neighbour. Under 1,000 cm⁻¹ HSE06's values, which come from its forces, are now and then rough. ", "definitions": "A local mode here lies outside the perfect crystal's phonon bands (over 1% above their top, or in a gap and 2.5% clear of them), and has at least 30% of its kinetic energy on the light atoms and their neighbours. The defect's other atoms may have modes of their own, which are given apart, and only where they were calculated and lie over 2% above the bands. The point group is that of the atoms within about 3 Å of the defect, to 0.05 Å. Modes that it makes degenerate are given as one, at their mean, since the cell's shape and its k-points can split them, and can lower the point group too. Wavenumbers are harmonic unless they're called anharmonic, and are for each element's commonest isotope. Whether a mode shows in infrared absorption or Raman scattering isn't calculated. A light atom's force constants and own wavenumbers are with every other atom held, along its three principal axes, and aren't lines of a spectrum. Its quartiles are those of the wavenumbers among which its kinetic energy along that axis is shared once all atoms move. Inside the host's bands these are rough, since they rest mostly on the perfect crystal's force constants, and are no sharp lines. A small v is a vacancy.", "notes": ["In the search this charge was not stable in r²SCAN, so it may not occur in equilibrium.", "PBEsol has no values, as its electrons didn't keep one state with a gap."], "structure_in_r²SCAN": {"shape": "One B lies 0.57 Å from a 4-fold site of Al, with 3 N at 1.48 to 1.54 Å. One Mg lies on a 4-fold site of Al, with 4 N at 2.01 to 2.23 Å. Those two atoms are 3.09 Å apart.", "point_group": "Cs", "atoms_Å": {"B#1": "0.000 0.000 0.000", "N#2": "0.261 -0.154 1.444", "N#3": "0.395 1.323 -0.684", "N#4": "-0.954 -0.999 -0.686", "Mg#5": "1.951 -1.132 2.108", "N#6": "2.255 -1.310 -0.812", "N#7": "2.044 -1.171 4.337"}, "largest_force_left_eV/Å": 0.003}, "electrons_in_r²SCAN": {"net_spin_μB": 2, "moments_in_the_atoms'_spheres_μB": {"N#6": 0.57, "N#7": 0.38}, "least_gap_within_one_spin_at_the_k_point_eV": 0.29, "energies_of_other_net_spins_above_it_unrelaxed_eV": {"0 μB, with every electron paired (opposed spins weren't tried, and may lie lower)": 0.7, "4 μB": 5.32}}, "top_of_the_host's_phonon_bands_in_r²SCAN": "898 cm⁻¹, from the force constants of a perfect cell of 160 sites. Those lack the long-range field of the longest longitudinal optical waves, which may lie higher, or in a gap. Without that field a gap among the optical bands can also close, and a mode in it then isn't listed.", "local_modes": [{"r²SCAN_wavenumber_cm⁻¹": 1050, "degeneracy": 1, "lies": "17% above the host's phonon bands", "motion": "It mainly stretches N#2–B#1.", "shares_of_its_kinetic_energy": {"B#1": 0.62, "N#2": 0.3}, "moves_for_a_longest_of_1": {"B#1": "-0.20 0.13 -0.97", "N#2": "0.11 -0.07 0.60", "N#3": "0.02 -0.03 0.14", "N#4": "0.02 -0.01 0.13"}, "changes_of_bonds_with_those_moves": {"B#1–N#2": 1.62, "B#1–N#3": -0.57, "B#1–N#4": -0.54}, "direction_of_B#1's_move": "14° from the c axis", "isotopes_in_r²SCAN": [{"change": "¹⁰B in place of ¹¹B at B#1", "wavenumber_cm⁻¹": 1083, "shift_cm⁻¹": 32.4}, {"change": "¹⁵N in place of ¹⁴N at N#2", "wavenumber_cm⁻¹": 1040, "shift_cm⁻¹": -10.1}], "by_method_cm⁻¹": {"r²SCAN": 1050, "HSE06": 1076, "RPBE": 1050}, "methods'_range_as_%_of_their_mean": 2.5}, {"r²SCAN_wavenumber_cm⁻¹": 937, "degeneracy": 1, "lies": "4% above the host's phonon bands, but so near them that the longest longitudinal optical waves, which the cell lacks, may reach it", "shares_of_its_kinetic_energy": {"B#1": 0.54, "N#3": 0.11, "N#4": 0.09, "N#2": 0.05}, "moves_for_a_longest_of_1": {"B#1": "-0.50 -0.86 -0.02", "N#2": "0.13 0.23 0.02", "N#3": "0.18 0.34 -0.11", "N#4": "0.18 0.30 0.10"}, "changes_of_bonds_with_those_moves": {"B#1–N#3": 1.25, "B#1–N#4": -1.23}, "direction_of_B#1's_move": "89° from the c axis", "isotopes_in_r²SCAN": [{"change": "¹⁰B in place of ¹¹B at B#1", "wavenumber_cm⁻¹": 962, "shift_cm⁻¹": 25.8}], "by_method_cm⁻¹": {"r²SCAN": 937, "HSE06": 972, "RPBE": 943}, "methods'_range_as_%_of_their_mean": 3.8}], "light_atoms_in_r²SCAN": [{"atom": "B#1", "neighbours_Å": {"N#2": 1.476, "N#3": 1.54, "N#4": 1.542}, "principal_axes": [{"axis": "0.21 -0.14 0.97", "force_constant_eV/Å²": 31.9, "own_wavenumber_cm⁻¹": 888, "quartiles_cm⁻¹": [520, 1050, 1050]}, {"axis": "0.51 0.86 0.01", "force_constant_eV/Å²": 25.3, "own_wavenumber_cm⁻¹": 790, "quartiles_cm⁻¹": [530, 940, 940]}, {"axis": "0.84 -0.49 -0.25", "force_constant_eV/Å²": 17.1, "own_wavenumber_cm⁻¹": 650, "quartiles_cm⁻¹": [530, 690, 770]}]}], "bonds_by_method_Å": {"B#1–N#2": {"r²SCAN": 1.476, "HSE06": 1.474, "RPBE": 1.479}}, "host_crystal": {"primitive_cell_Å": ["3.1071 0.0000 0.0000", "-1.5536 2.6908 0.0000", "0.0000 0.0000 4.9789"], "supercell_matrices": {"72 sites": [[-3, -1, -1], [3, 1, -1], [0, -3, 1]]}}, "run_times": ["r²SCAN relaxation, force constants and local modes, in VASP, in the small cell (72 atoms): 4,776 s on 16 vCPUs (Intel Xeon).", "HSE06 relaxation and displacements, in VASP, in the small cell (72 atoms): 1,187 s on 32 vCPUs (Intel Xeon).", "PBEsol relaxation and displacements, in VASP, in the small cell (72 atoms): 860 s on 16 vCPUs (Intel Xeon).", "RPBE relaxation and displacements, in VASP, in the small cell (72 atoms): 542 s on 16 vCPUs (AMD EPYC).", "r²SCAN single point at another spin, in VASP, in the small cell, 2 runs (72 atoms): 127 to 134 s each on 16 vCPUs (AMD EPYC, Intel Xeon)."]}